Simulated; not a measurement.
{"formula": "Cs3Rh2O4", "space_group": "Cmcm", "property": "effective masses", "method": {"name": "r²SCAN without spin–orbit coupling or phonons, as the bare bands' conductivity masses, averaged over each edge's carriers at 300 K", "program": "The DFT code and BoltzTraP2 26.3.1", "known_error": "We have no test on magnets or on bands as narrow as its holes', whose masses depend strongly on the functional, and whose real carriers often hop as small polarons."}, "notes": ["A carrier's mass is the harmonic mean over directions.", "The distance to the next band is the least at one k-point, among the states within 0.1 eV of the edge.", "A density-of-states mass is that of one band with both spins which would hold as many carriers.", "The moments are held in their order, which a real crystal may have lost at 300 K. Another order, even of nearly the same energy, can halve or double a heavy mass.", "Coordinates of k are in the reciprocal axes of the conventional cell.", "The remaining notes are on the crystal's structure and ground state.", "r²SCAN can choose the wrong magnetic order, or give one to a crystal that really has none."], "caution": "Some of these results are doubtful; see the notes after them.", "structure": {"cell": {"a": 6.565, "b": 10.421, "c": 11.266}, "sites": [["Cs", "4c", 0, 0.1211, 0.25], ["Cs", "8f", 0, 0.196, 0.5806], ["Rh", "8f", 0, 0.4581, 0.1287], ["O", "8e", 0.3027, 0, 0], ["O", "8g", 0.1989, 0.3996, 0.25]], "relaxed_in": "r²SCAN", "starting_structure": "a guess, made by putting other elements into another crystal's structure, and relaxing or resizing it with learned potentials"}, "values": {"electron_mass_mₑ": 1.5, "electron_masses_by_direction_mₑ": {"along c": 0.59, "along b": 5.4, "along a": 6.7}, "electron_density_of_states_mass_mₑ": 1.5, "effective_density_of_conduction_states_at_300_K_per_cm3": 4.4e+19, "conduction_bottom_at": "zone-boundary point k = (0, 1, 0)", "distance_to_the_next_conduction_band_of_its_spin_eV": 0.05, "distance_to_the_conduction_bottom_of_the_other_spin_eV": 2.12, "hole_mass_mₑ": 4.0, "hole_masses_by_direction_mₑ": {"along c": 1.6, "along b": 12, "along a": 19}, "hole_density_of_states_mass_mₑ": 7.9, "effective_density_of_valence_states_at_300_K_per_cm3": 5.6e+20, "valence_top_at": "near k = (0.08, 0, 0.42)", "distance_to_the_next_valence_band_of_its_spin_eV": 0.0, "distance_to_the_valence_top_of_the_other_spin_eV": 0.11}, "ground_state": {"method": "r²SCAN", "program": "dft", "energy_above_hull_meV_per_atom": 5, "magnetic_order": "ferromagnetic", "kind_of_order_is_decided_in_this_method": false}, "notes_on_the_results": {"notes": ["HSE06 puts the valence top at Γ, so the holes' masses may differ from these.", "The gap of these bands, 0.31 eV, is well under HSE06's, 1.36, but HSE06 can overstate the gaps of such compounds, so either may be the nearer.", "The real crystal may be a metal, without these band edges.", "The remaining notes are on the crystal's structure and ground state.", "The magnetic order is undecided, since the lowest states are too close to rank with confidence.", "Without a U, the gap in r²SCAN of a compound with moments on an open d shell can be several times too narrow.", "The ground state leaves out spin–orbit coupling, which is strong on Rh, and can change or remove the moments, and with them the order and any gap."]}, "run_times": {"this_property": ["r²SCAN single point with band energies, 7 runs (18 atoms, 108 k-points, spin-polarised): from 8 s (bands at 1 k-point) to 72 s (bands at 253 k-points) on 16 vCPUs, summing to 4.1 min.", "BoltzTraP2, band interpolation and Boltzmann transport (18 atoms, 15 bands, 653 irreducible k-points): 25 s on 4 vCPUs (Intel Xeon).", "Together these used 67 vCPU-minutes."]}}